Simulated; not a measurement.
{"formula": "V12PdSn3", "space_group": "Pmmm", "property": "Bader charges", "method": {"name": "r²SCAN, with Bader's analysis of the density", "program": "our DFT code", "known_error": "In our tests on over 100 crystals, our DFT code's and VASP's mean charges of an element differed by 0.01 e in the median, and by about 0.3 e at most, in perchlorates, where our DFT code's match a calculation with all the electrons."}, "notes": ["Sites are numbered by element in the order of the structure's list, and are given only where an element's atoms differ by 0.05 e or more.", "A Bader charge is not an oxidation state: in a salt it's usually smaller, and in an alloy it also counts how the atoms share the space.", "Our own script averages the atoms' charges, and gives any maximum of the density on a bond between two like atoms of a non-metal or metalloid to those atoms.", "Electrons between the atoms, as in an electride, count as an atom's unless the density has a maximum there.", "The values leave out spin–orbit coupling.", "The remaining notes are on the crystal's structure and ground state.", "r²SCAN can give a metal moments that are too large, or that the real one lacks, and can choose the wrong order."], "caution": "The crystal's structure or ground state is in some doubt; see the notes after the results.", "values": {"mean_charges_e": {"V": 0.46, "Pd": -1.77, "Sn": -1.25}, "charges_of_unlike_sites_e": {"V1": 0.5, "V2": 0.43, "V3": 0.5, "V4": 0.41, "V5": 0.46}, "mean_basin_volumes_Å3": {"V": 12.8, "Pd": 21.0, "Sn": 22.5}}, "structure": {"cell": {"a": 4.973, "b": 4.938, "c": 9.869}, "sites": [["V", "2m", 0, 0.2569, 0], ["V", "2n", 0, 0.2502, 0.5], ["V", "2s", 0.5, 0, 0.1188], ["V", "2s", 0.5, 0, 0.3688], ["V", "4x", 0.2516, 0.5, 0.2427], ["Pd", "1f", 0.5, 0.5, 0], ["Sn", "1h", 0.5, 0.5, 0.5], ["Sn", "2q", 0, 0, 0.2499]], "relaxed_in": "r²SCAN", "starting_structure": "a guess, made by putting other elements into a known structure and scaling its cell"}, "ground_state": {"method": "r²SCAN", "program": "our DFT code", "energy_above_hull_meV_per_atom": 33, "magnetic_order": "antiferromagnetic"}, "notes_on_the_results": {"notes": ["The remaining notes are on the crystal's structure and ground state.", "In its magnetic order, a distortion shifts atoms by up to 0.01 Å, which is averaged out in the structure that is given."]}, "run_times": {"this_property": ["Our DFT code, r²SCAN single point with Bader charges (32 atoms, 192 k-points, spin-polarised): 10 min on 16 vCPUs (Intel Xeon)."]}}